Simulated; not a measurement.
{"material": "I4/mcm Ni₂B(101) on P-3m1 BaMg₂As₂(0001)", "family": "metals on semiconductors and insulators", "design": {"substrate": "BaMg2As2", "film": "Ni2B", "fit": 1}, "method": "One abrupt interface between two stoichiometric slabs in vacuum, at 0 K, with the film strained to the substrate. Indices are on the axes of each space group's standard setting. Each crystal was relaxed beforehand in r²SCAN+rVV10 in VASP. The learned potential PET-MAD ranked its faces and endings, and with D3 chose the arrangement, and but for magnetic metals and some other magnets set the film's thinning and inner displacements and each slab's far face, which DFT holds as they are. r²SCAN+rVV10 in our DFT code (PAW, 480 eV, dipole correction) relaxed up to 6 Å on each side of the interface, and the same atoms of each slab alone, for up to three pairs of endings. The values are those of the pair with the highest work of separation less the cost of its two cuts, which is the potential's less what the bare slabs gain in DFT. Band edges are those of the unstrained bulk crystals in HSE06, plus any spin–orbit shift from r²SCAN in VASP, lined up by the atoms' potentials in each slab's middle, and followed to the interface along any field there.", "check_against_measurements": {"summary": "The barriers were compared with published measurements on 249 pairs, whatever face was measured and with a pair's two barriers related by its measured gap, and were 0.45 eV off for electrons and 0.53 for holes (root mean square), with the largest misses on wide gaps. Their differences between two substrates under one metal beat predicting none, though for electrons only narrowly without the gaps of over 5 eV, but those between two metals on one substrate didn't: they were 0.44 eV off against 0.38, though 70% of those measured at 0.2 eV or more had the right sign. The works were compared with those of 62 pairs, mostly from liquid drops on ceramics or glass and then raised by 28% (the median by which the solid metals' calculated surface energies exceed their liquids' measured surface tensions), and were 0.76 J/m² too high on average, most of all on nitrides, SiC and diamond, and their differences were worse than predicting none (1.04 against 0.54 J/m²). The dipole is unchecked. Where two metals' barriers were calculated to differ by 0.65 eV or more, the measured difference was typically a third of that, so a ranking of metals is the calculation's, and may not hold in real contacts. The 25 electron barriers that were calculated at 0.6 eV or less, with 1.5 eV or more for holes, were 0.5 eV too low on average. About a fifth of the library was added after this comparison: most of its magnets, ordered alloys and semimetals, every crystal of over 24 atoms, and those with Pr, Nd or a noble gas. Eleven electron barriers with those metals, seven of them Cr's, were then 0.77 eV off, or 0.43 without Cr on BN, which was 2.2 eV too low. Three more were stopped unfinished.", "properties": {"electron barrier": {"bar": "missed, with an error in a change of substrate of 0.63 eV, against a bar of 0.40 and 1.31 for predicting no change", "least_change_taken_as_resolved": "0.65 eV"}, "hole barrier": {"bar": "missed, with an error in a change of substrate of 0.80 eV, against a bar of 0.40 and 1.71 for predicting no change", "least_change_taken_as_resolved": "0.8 eV"}}, "failed": {"a barrier's change between two metals on one substrate": "an error of 0.44 eV, against a bar of 0.40 and 0.38 for predicting no change", "work of separation": "an error in a change of 1.04 J/m², against a bar of 0.45 and 0.54 for predicting no change"}}, "known_limit": "Against measurements of liquid metals on crystals with a gap, this method's works of separation did worse than predicting no change. They are those of ideal, clean faces, and can be many times the measured ones, above all on diamond, SiC and nitrides.", "warnings": ["Nothing tests how far the two crystals would react in time, or whether this interface could be grown. Other faces, endings or oxygen contents can give very different values."], "substrate": {"formula": "BaMg2As2", "space_group": "P-3m1", "lattice_lengths_A": [4.468, 4.468, 7.729], "face": "(0001)", "cells_in_the_ending": 1, "outer_planes_before_relaxing": "Mg, As at 0.8 Å, Ba at 2.9 Å", "on_the_relaxed_bare_face": "each element's outermost atom lies at a depth of 0.0 Å for Mg, 0.6 Å for As and 2.8 Å for Ba", "hse06_gap_eV": 1.57, "r2scan_rvv10_gap_without_spin_orbit_coupling_eV": 1.4, "spin_orbit_coupling_included": true, "bare_ionisation_energy_eV": 4.26, "bare_electron_affinity_eV": 2.69}, "film": {"formula": "Ni2B", "space_group": "I4/mcm", "lattice_lengths_A": [4.922, 4.922, 4.195], "face": "(101)", "cells_in_the_ending": 1, "outer_planes_before_relaxing": "NiB, Ni at 0.5 Å, NiB at 1.7 Å, Ni at 2.1 Å", "on_the_relaxed_bare_face": "each element's outermost atom lies at a depth of 0.0 Å for Ni and 0.3 Å for B", "note": "The lattice lengths are the unstrained crystal's, and the bare levels the strained film's.", "bare_work_function_eV": 5.02}, "fit": "8 cells of Ni₂B(101) on 7 of BaMg₂As₂(0001), with [1-3-1] along [1-100], in 121.0 Å² and 273 atoms; the film is strained by −0.9% and −4.1% in the plane and +3.2% along its normal", "values": {"electron_barrier_eV": 0.58, "hole_barrier_eV": 0.99, "work_of_separation_J_per_m2": 2.08, "shortest_distance_across_A": 2.39, "interface_dipole_eV": 1.75}, "standard_errors": {}, "definitions": {"electron_barrier_eV": "The substrate's conduction edge less the Fermi level.", "hole_barrier_eV": "The Fermi level less the substrate's valence edge.", "work_of_separation_J_per_m2": "The energy to part the interface into two relaxed slabs, with the film still strained.", "shortest_distance_across_A": "The shortest distance between an atom of the substrate and one of the film.", "interface_dipole_eV": "How far joining raises the film's levels against the substrate's, from where a common vacuum level puts them."}, "search": ["the learned potential PET-MAD, with D3's dispersion, relaxed 32 placings, and has a work of separation of 2.14 J/m² for this one", "BaMg₂As₂ ends, before relaxing and in one cell of its face, in Mg, As at 0.8 Å, Ba at 2.9 Å", "Ni₂B ends, before relaxing and in one cell of its face, in NiB, Ni at 0.5 Å, NiB at 1.7 Å, Ni at 2.1 Å"], "other_endings": [], "bonding": "shortest distance across 2.39 Å (Ni–Mg, the film's atom first); contacts within 1.17 times their covalent radii and 0.7 Å of both atoms' shortest: Ni–Mg 21.5 per nm² at 2.39–3.06 Å, B–Mg 3.3 per nm² at 2.43–2.61 Å, Ni–As 9.1 per nm² at 2.46–2.83 Å", "structure": {"cell_A": [[0.0, 7.739, 0.0], [-15.638, -3.869, 0.0], [0.0, 0.0, 46.08]], "symbols": "Mg As Ba As Mg Mg As Ba As Mg Mg As Ba As Mg Mg As Ba As Mg Mg As Ba As Mg Mg As Ba As Mg Mg As Ba As Mg Mg As Ba As Mg Mg As Ba As Mg Mg As Ba As Mg Mg As Ba As Mg Mg As Ba As Mg Mg As Ba As Mg Mg As Ba As Mg Mg As Ba As Mg Mg As Ba As Mg Mg As Ba As Mg Mg As Ba As Mg Mg As Ba As Mg Mg As Ba As Mg Mg As Ba As Mg Ni B Ni Ni B Ni Ni B Ni Ni B Ni Ni B Ni Ni B Ni Ni B Ni Ni B Ni Ni B Ni Ni B Ni Ni B Ni Ni B Ni Ni B Ni Ni B Ni Ni B Ni Ni B Ni Ni B Ni Ni B Ni Ni B Ni Ni B Ni Ni B Ni Ni B Ni Ni B Ni Ni B Ni Ni B Ni Ni B Ni Ni B Ni Ni B Ni Ni B Ni Ni B Ni Ni B Ni Ni B Ni Ni B Ni Ni B Ni Ni B Ni Ni B Ni Ni B Ni Ni B Ni Ni B Ni Ni B Ni Ni B Ni Ni B Ni Ni B Ni Ni B Ni Ni B Ni Ni B Ni Ni B Ni Ni B Ni Ni B Ni Ni B Ni Ni B Ni Ni B Ni Ni B Ni Ni B Ni Ni B Ni Ni B Ni", "substrate_atoms": 105, "positions_from_the_learned_potential_A": [[-11.17, 1.29, 6.62], [-13.41, 2.58, 7.19], [-13.4, 0.0, 9.39], [-11.17, 1.29, 11.5], [-13.4, 2.58, 12.29], [-11.17, 1.29, 14.19], [-13.4, 2.58, 14.99], [-13.4, -0.0, 17.11], [-11.17, 1.29, 19.22], [-13.4, 2.58, 20.02], [-11.17, 1.29, 21.92], [-13.4, 2.58, 22.72], [-13.43, -0.0, 24.75], [-11.22, 1.28, 26.74], [-13.36, 2.63, 27.52], [-6.71, 1.29, 6.62], [-8.94, 2.58, 7.19], [-8.93, 0.0, 9.39], [-6.7, 1.29, 11.5], [-8.94, 2.58, 12.29], [-6.7, 1.29, 14.19], [-8.94, 2.58, 14.99], [-8.94, -0.0, 17.11], [-6.7, 1.29, 19.22], [-8.94, 2.58, 20.02], [-6.7, 1.29, 21.92], [-8.94, 2.58, 22.72], [-8.93, 0.02, 24.8], [-6.64, 1.32, 27.17], [-9.08, 2.6, 27.53], [-8.94, 5.16, 6.62], [-11.17, -1.29, 7.19], [-11.17, 3.87, 9.39], [-8.94, 5.16, 11.5], [-11.17, -1.29, 12.29], [-8.94, 5.16, 14.19], [-11.17, -1.29, 14.99], [-11.17, 3.87, 17.11], [-8.94, 5.16, 19.22], [-11.17, -1.29, 20.02], [-8.94, 5.16, 21.92], [-11.17, -1.29, 22.72], [-11.19, 3.88, 24.71], [-9.01, 5.12, 26.8], [-11.22, -1.25, 27.49], [-2.24, 1.29, 6.62], [-4.47, 2.58, 7.19], [-4.47, 0.0, 9.39], [-2.23, 1.29, 11.5], [-4.47, 2.58, 12.29], [-2.23, 1.29, 14.19], [-4.47, 2.58, 14.99], [-4.47, -0.0, 17.11], [-2.23, 1.29, 19.22], [-4.47, 2.58, 20.02], [-2.23, 1.29, 21.92], [-4.47, 2.58, 22.72], [-4.46, 0.01, 24.86], [-2.23, 1.29, 27.02], [-4.28, 2.76, 27.73], [-4.47, 5.16, 6.62], [-6.71, -1.29, 7.19], [-6.7, 3.87, 9.39], [-4.47, 5.16, 11.5], [-6.7, -1.29, 12.29], [-4.47, 5.16, 14.19], [-6.7, -1.29, 14.99], [-6.7, 3.87, 17.11], [-4.47, 5.16, 19.22], [-6.7, -1.29, 20.02], [-4.47, 5.16, 21.92], [-6.7, -1.29, 22.72], [-6.69, 3.87, 24.85], [-4.5, 5.27, 27.08], [-6.85, -1.27, 27.58], [-13.41, -2.58, 6.62], [-0.0, 2.58, 7.19], [-15.64, -3.86, 9.39], [-13.4, -2.58, 11.5], [0.0, 2.58, 12.29], [-13.4, -2.58, 14.19], [0.0, 2.58, 14.99], [0.0, 0.0, 17.11], [-13.4, -2.58, 19.22], [0.0, 2.58, 20.02], [-13.4, -2.58, 21.92], [0.0, 2.58, 22.72], [-15.63, 3.82, 24.8], [-13.37, -2.57, 26.75], [-15.58, -1.61, 27.72], [-0.0, 5.16, 6.62], [-2.24, 6.45, 7.19], [-2.23, 3.87, 9.39], [0.0, 5.16, 11.5], [-2.23, 6.45, 12.29], [0.0, 5.16, 14.19], [-2.23, 6.45, 14.99], [-2.23, 3.87, 17.11], [0.0, 5.16, 19.22], [-2.23, 6.45, 20.02], [0.0, 5.16, 21.92], [-2.23, 6.45, 22.72], [-2.2, 3.86, 24.84], [-15.56, 1.19, 27.1], [-2.12, 6.39, 27.75], [-11.7, 4.07, 39.46], [-13.56, -2.7, 39.25], [-12.16, -1.22, 39.06], [-14.27, -1.27, 37.94], [-14.78, -3.24, 37.68], [-12.72, 4.53, 37.39], [-12.25, -1.27, 36.25], [-10.18, -1.27, 36.03], [-14.62, -2.25, 35.76], [-12.83, 4.5, 34.64], [-11.4, -1.8, 34.36], [-13.24, -0.83, 34.13], [-14.76, -2.26, 32.94], [-12.68, -2.27, 32.76], [-11.26, -0.82, 32.5], [-13.39, -0.88, 31.34], [-13.91, -2.8, 31.02], [-11.79, -2.78, 30.88], [-11.3, -0.83, 29.86], [-15.05, -3.33, 29.55], [-13.53, -1.88, 29.14], [-7.79, 3.11, 39.46], [-9.65, 4.07, 39.25], [-8.25, 5.55, 39.06], [-10.36, -2.24, 37.94], [-10.87, 3.54, 37.68], [-8.81, 3.56, 37.39], [-8.34, 5.5, 36.25], [-6.27, 5.5, 36.03], [-10.71, 4.53, 35.76], [-8.92, 3.53, 34.64], [-7.49, 4.97, 34.36], [-9.33, -1.8, 34.13], [-10.83, 4.5, 33.0], [-8.74, 4.51, 32.79], [-7.32, -1.78, 32.5], [-9.46, -1.81, 31.41], [-9.99, 4.02, 31.09], [-7.89, 4.04, 30.92], [-7.49, -1.75, 29.84], [-11.19, 3.51, 29.58], [-9.72, 4.97, 29.16], [-9.75, -0.28, 39.46], [-11.6, 0.69, 39.25], [-10.2, 2.16, 39.06], [-12.31, 2.11, 37.94], [-12.82, 0.15, 37.68], [-10.77, 0.18, 37.39], [-10.3, 2.11, 36.25], [-8.23, 2.11, 36.03], [-12.67, 1.14, 35.76], [-10.88, 0.14, 34.64], [-9.45, 1.58, 34.36], [-11.29, 2.55, 34.13], [-12.8, 1.12, 32.97], [-10.71, 1.11, 32.77], [-9.3, 2.57, 32.51], [-11.43, 2.52, 31.38], [-11.95, 0.61, 31.06], [-9.83, 0.63, 30.91], [-9.4, 2.59, 29.89], [-13.09, 0.08, 29.54], [-11.62, 1.54, 29.15], [-5.84, -1.25, 39.46], [-7.69, -0.28, 39.25], [-6.29, 1.19, 39.06], [-8.4, 1.15, 37.94], [-8.91, -0.82, 37.68], [-6.86, -0.79, 37.39], [-6.39, 1.15, 36.25], [-4.32, 1.15, 36.03], [-8.76, 0.17, 35.76], [-6.97, -0.82, 34.64], [-5.54, 0.62, 34.36], [-7.38, 1.58, 34.13], [-8.86, 0.15, 33.01], [-6.77, 0.16, 32.76], [-5.35, 1.61, 32.47], [-7.49, 1.59, 31.42], [-8.02, -0.32, 31.09], [-5.94, -0.28, 30.86], [-5.6, 1.64, 29.47], [-9.29, -0.82, 29.59], [-7.9, 0.65, 29.2], [-1.93, 5.52, 39.46], [-3.78, 6.49, 39.25], [-2.38, 0.23, 39.06], [-4.49, 0.18, 37.94], [-5.0, 5.95, 37.68], [-2.95, 5.98, 37.39], [-2.48, 0.18, 36.25], [-0.41, 0.18, 36.03], [-4.85, -0.8, 35.76], [-3.06, 5.95, 34.64], [-1.63, -0.35, 34.36], [-3.47, 0.62, 34.13], [-4.94, -0.82, 32.97], [-2.87, 6.92, 32.75], [-1.46, 0.64, 32.44], [-3.58, 0.55, 31.37], [-4.13, 6.35, 30.93], [-2.07, 6.41, 30.73], [-1.57, 0.65, 29.36], [-5.45, 5.95, 29.64], [-4.07, -0.33, 29.13], [-13.66, 0.69, 39.46], [-15.51, 1.65, 39.25], [-14.11, 3.13, 39.06], [-0.58, 6.95, 37.94], [-1.09, 4.99, 37.68], [-14.68, 1.14, 37.39], [-14.21, 3.08, 36.25], [-12.14, 3.08, 36.03], [-0.94, 5.98, 35.76], [-14.79, 1.11, 34.64], [-13.36, 2.55, 34.36], [-15.2, 3.52, 34.13], [-1.06, 5.95, 32.93], [-14.63, 2.08, 32.74], [-13.22, 3.54, 32.48], [-15.34, 3.45, 31.33], [-0.23, 5.37, 30.96], [-13.78, 1.52, 30.8], [-13.24, 3.5, 29.81], [-1.46, 4.89, 29.57], [-15.61, 2.52, 29.15], [-3.88, 2.14, 39.46], [-5.74, 3.11, 39.25], [-4.34, 4.58, 39.06], [-6.45, 4.53, 37.94], [-6.96, 2.57, 37.68], [-4.9, 2.59, 37.39], [-4.43, 4.53, 36.25], [-2.36, 4.53, 36.03], [-6.81, 3.56, 35.76], [-5.01, 2.56, 34.64], [-3.58, 4.0, 34.36], [-5.42, 4.97, 34.13], [-6.89, 3.53, 33.0], [-4.81, 3.54, 32.76], [-3.4, 4.99, 32.44], [-5.54, 4.94, 31.4], [-6.08, 3.01, 30.95], [-4.04, 3.04, 30.76], [-3.59, 5.01, 29.38], [-7.4, 2.59, 29.62], [-6.0, 4.08, 29.15], [-15.61, -2.7, 39.46], [-1.83, 2.14, 39.25], [-0.43, 3.61, 39.06], [-2.54, 3.56, 37.94], [-3.05, 1.6, 37.68], [-0.99, 1.63, 37.39], [-0.52, 3.57, 36.25], [-14.09, -0.3, 36.03], [-2.9, 2.59, 35.76], [-1.1, 1.6, 34.64], [-15.31, -0.83, 34.36], [-1.51, 4.0, 34.13], [-3.0, 2.57, 32.93], [-0.93, 2.57, 32.72], [-15.17, 0.15, 32.45], [-1.65, 3.93, 31.32], [-2.16, 1.97, 30.94], [-0.09, 2.05, 30.72], [-15.21, 0.16, 29.44], [-3.45, 1.52, 29.63], [-2.04, 3.01, 29.11]], "relaxed_positions_A": [[-11.17, 1.29, 6.62], [-13.41, 2.58, 7.19], [-13.4, 0.0, 9.39], [-11.17, 1.29, 11.5], [-13.4, 2.58, 12.29], [-11.17, 1.29, 14.19], [-13.4, 2.58, 14.99], [-13.4, 0.0, 17.11], [-11.17, 1.29, 19.22], [-13.4, 2.58, 20.02], [-11.17, 1.29, 21.92], [-13.4, 2.58, 22.72], [-13.43, -0.0, 24.77], [-11.21, 1.29, 26.74], [-13.36, 2.61, 27.55], [-6.71, 1.29, 6.62], [-8.94, 2.58, 7.19], [-8.93, 0.0, 9.39], [-6.7, 1.29, 11.5], [-8.94, 2.58, 12.29], [-6.7, 1.29, 14.19], [-8.94, 2.58, 14.99], [-8.94, 0.0, 17.11], [-6.7, 1.29, 19.22], [-8.94, 2.58, 20.02], [-6.7, 1.29, 21.92], [-8.94, 2.58, 22.72], [-8.93, 0.02, 24.8], [-6.66, 1.31, 27.15], [-9.06, 2.61, 27.53], [-8.94, 5.16, 6.62], [-11.17, -1.29, 7.19], [-11.17, 3.87, 9.39], [-8.94, 5.16, 11.5], [-11.17, -1.29, 12.29], [-8.94, 5.16, 14.19], [-11.17, -1.29, 14.99], [-11.17, 3.87, 17.11], [-8.94, 5.16, 19.22], [-11.17, -1.29, 20.02], [-8.94, 5.16, 21.92], [-11.17, -1.29, 22.72], [-11.19, 3.88, 24.73], [-9.02, 5.13, 26.81], [-11.22, -1.25, 27.5], [-2.24, 1.29, 6.62], [-4.47, 2.58, 7.19], [-4.47, 0.0, 9.39], [-2.23, 1.29, 11.5], [-4.47, 2.58, 12.29], [-2.23, 1.29, 14.19], [-4.47, 2.58, 14.99], [-4.47, 0.0, 17.11], [-2.23, 1.29, 19.22], [-4.47, 2.58, 20.02], [-2.23, 1.29, 21.92], [-4.47, 2.58, 22.72], [-4.47, 0.01, 24.88], [-2.2, 1.27, 27.02], [-4.28, 2.71, 27.71], [-4.47, 5.16, 6.62], [-6.71, -1.29, 7.19], [-6.7, 3.87, 9.39], [-4.47, 5.16, 11.5], [-6.7, -1.29, 12.29], [-4.47, 5.16, 14.19], [-6.7, -1.29, 14.99], [-6.7, 3.87, 17.11], [-4.47, 5.16, 19.22], [-6.7, -1.29, 20.02], [-4.47, 5.16, 21.92], [-6.7, -1.29, 22.72], [-6.7, 3.87, 24.86], [-4.49, 5.24, 27.09], [-6.82, -1.28, 27.59], [-13.41, -2.58, 6.62], [-0.0, 2.58, 7.19], [-15.64, -3.86, 9.39], [-13.4, -2.58, 11.5], [0.0, 2.58, 12.29], [-13.4, -2.58, 14.19], [0.0, 2.58, 14.99], [0.0, 0.0, 17.11], [-13.4, -2.58, 19.22], [0.0, 2.58, 20.02], [-13.4, -2.58, 21.92], [0.0, 2.58, 22.72], [-15.63, 3.81, 24.82], [-13.37, -2.57, 26.76], [-15.57, -1.57, 27.71], [-0.0, 5.16, 6.62], [-2.24, 6.45, 7.19], [-2.23, 3.87, 9.39], [0.0, 5.16, 11.5], [-2.23, 6.45, 12.29], [0.0, 5.16, 14.19], [-2.23, 6.45, 14.99], [-2.23, 3.87, 17.11], [0.0, 5.16, 19.22], [-2.23, 6.45, 20.02], [0.0, 5.16, 21.92], [-2.23, 6.45, 22.72], [-2.2, 3.85, 24.87], [-15.55, 1.2, 27.1], [-2.11, 6.38, 27.74], [-11.73, 4.09, 39.49], [-13.59, -2.68, 39.27], [-12.19, -1.21, 39.09], [-14.3, -1.26, 37.96], [-14.8, -3.22, 37.71], [-12.75, 4.54, 37.41], [-12.28, -1.26, 36.27], [-10.21, -1.26, 36.06], [-14.65, -2.23, 35.78], [-12.86, 4.51, 34.66], [-11.43, -1.79, 34.39], [-13.27, -0.82, 34.15], [-14.76, -2.26, 32.97], [-12.68, -2.26, 32.78], [-11.27, -0.82, 32.51], [-13.39, -0.88, 31.35], [-13.9, -2.79, 31.07], [-11.79, -2.79, 30.9], [-11.29, -0.84, 29.87], [-15.05, -3.32, 29.58], [-13.53, -1.9, 29.15], [-7.82, 3.12, 39.49], [-9.68, 4.09, 39.27], [-8.28, 5.56, 39.09], [-10.39, -2.22, 37.96], [-10.9, 3.55, 37.71], [-8.84, 3.58, 37.41], [-8.37, 5.52, 36.27], [-6.3, 5.52, 36.06], [-10.74, 4.54, 35.78], [-8.95, 3.55, 34.66], [-7.52, 4.99, 34.39], [-9.36, -1.79, 34.15], [-10.84, 4.51, 33.02], [-8.75, 4.51, 32.8], [-7.33, -1.77, 32.52], [-9.46, -1.81, 31.42], [-9.99, 4.02, 31.12], [-7.89, 4.03, 30.93], [-7.47, -1.75, 29.86], [-11.18, 3.5, 29.6], [-9.71, 4.96, 29.18], [-9.77, -0.26, 39.49], [-11.63, 0.7, 39.27], [-10.23, 2.18, 39.09], [-12.34, 2.13, 37.96], [-12.85, 0.17, 37.71], [-10.79, 0.19, 37.41], [-10.32, 2.13, 36.27], [-8.25, 2.13, 36.06], [-12.7, 1.15, 35.78], [-10.9, 0.16, 34.66], [-9.48, 1.6, 34.39], [-11.31, 2.57, 34.15], [-12.8, 1.12, 33.0], [-10.72, 1.12, 32.79], [-9.31, 2.58, 32.52], [-11.43, 2.52, 31.39], [-11.94, 0.61, 31.09], [-9.84, 0.62, 30.93], [-9.39, 2.58, 29.9], [-13.08, 0.07, 29.56], [-11.6, 1.53, 29.16], [-5.86, -1.23, 39.49], [-7.72, -0.27, 39.27], [-6.32, 1.21, 39.09], [-8.43, 1.16, 37.96], [-8.94, -0.8, 37.71], [-6.88, -0.78, 37.41], [-6.41, 1.16, 36.27], [-4.34, 1.16, 36.06], [-8.79, 0.19, 35.78], [-6.99, -0.81, 34.66], [-5.57, 0.63, 34.39], [-7.4, 1.6, 34.15], [-8.87, 0.16, 33.03], [-6.78, 0.17, 32.79], [-5.37, 1.62, 32.49], [-7.5, 1.6, 31.43], [-8.03, -0.32, 31.12], [-5.93, -0.28, 30.88], [-5.57, 1.64, 29.49], [-9.27, -0.82, 29.61], [-7.87, 0.64, 29.23], [-1.95, 5.54, 39.49], [-3.81, 6.51, 39.27], [-2.41, 0.24, 39.09], [-4.52, 0.19, 37.96], [-5.03, 5.97, 37.71], [-2.98, 6.0, 37.41], [-2.5, 0.2, 36.27], [-0.43, 0.2, 36.06], [-4.88, -0.78, 35.78], [-3.09, 5.96, 34.66], [-1.66, -0.34, 34.39], [-3.5, 0.63, 34.15], [-4.95, -0.82, 33.0], [-2.87, 6.93, 32.77], [-1.46, 0.64, 32.47], [-3.59, 0.57, 31.4], [-4.12, 6.37, 31.0], [-2.05, 6.43, 30.77], [-1.57, 0.66, 29.37], [-5.42, 5.96, 29.67], [-4.02, -0.33, 29.2], [-13.68, 0.7, 39.49], [-15.54, 1.67, 39.27], [-14.14, 3.14, 39.09], [-0.61, 6.97, 37.96], [-1.12, 5.0, 37.71], [-14.7, 1.16, 37.41], [-14.23, 3.1, 36.27], [-12.16, 3.1, 36.06], [-0.97, 5.99, 35.78], [-14.81, 1.13, 34.66], [-13.38, 2.57, 34.39], [-15.22, 3.53, 34.15], [-1.06, 5.96, 32.96], [-14.63, 2.09, 32.77], [-13.22, 3.53, 32.5], [-15.34, 3.46, 31.36], [-0.23, 5.38, 31.0], [-13.78, 1.52, 30.83], [-13.24, 3.49, 29.83], [-1.45, 4.9, 29.61], [-15.6, 2.52, 29.17], [-3.91, 2.15, 39.49], [-5.77, 3.12, 39.27], [-4.37, 4.6, 39.09], [-6.48, 4.55, 37.96], [-6.99, 2.58, 37.71], [-4.93, 2.61, 37.41], [-4.46, 4.55, 36.27], [-2.39, 4.55, 36.06], [-6.83, 3.57, 35.78], [-5.04, 2.58, 34.66], [-3.61, 4.02, 34.39], [-5.45, 4.99, 34.15], [-6.9, 3.54, 33.02], [-4.82, 3.55, 32.78], [-3.41, 5.0, 32.47], [-5.54, 4.95, 31.42], [-6.08, 3.01, 31.01], [-4.03, 3.05, 30.8], [-3.57, 5.02, 29.41], [-7.38, 2.59, 29.65], [-5.95, 4.07, 29.22], [-15.64, -2.68, 39.49], [-1.86, 2.15, 39.27], [-0.46, 3.63, 39.09], [-2.57, 3.58, 37.96], [-3.08, 1.62, 37.71], [-1.02, 1.64, 37.41], [-0.55, 3.58, 36.27], [-14.12, -0.29, 36.06], [-2.92, 2.61, 35.78], [-1.13, 1.61, 34.66], [-15.34, -0.82, 34.39], [-1.54, 4.02, 34.15], [-3.0, 2.57, 32.96], [-0.93, 2.57, 32.76], [-15.17, 0.16, 32.48], [-1.65, 3.94, 31.36], [-2.16, 1.99, 30.99], [-0.08, 2.06, 30.75], [-15.2, 0.17, 29.46], [-3.44, 1.53, 29.66], [-2.02, 3.01, 29.17]], "largest_force_eV_per_A": 0.017}, "run_times": ["structure search with the learned potential PET-MAD and D3 (273 atoms): 702 s on 16 vCPUs (AMD EPYC).", "r²SCAN+rVV10 potentials and edges of a bulk crystal in our DFT code (5 atoms): 4 s on 16 vCPUs (AMD EPYC).", "HSE06 band edges of a bulk crystal in our DFT code (5 atoms): 6 s on 16 vCPUs (AMD EPYC).", "r²SCAN+rVV10 relaxation of a slab in our DFT code, 3 runs (105 to 273 atoms): 60 to 1,016 s each on 16 vCPUs (AMD EPYC).", "r²SCAN+rVV10 single point of a slab in our DFT code, 3 runs (105 to 273 atoms): 175 to 791 s each on 16 vCPUs (AMD EPYC, Intel Xeon)."]}